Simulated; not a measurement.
{"what": "One Cl atom of 5 eV hits bare Mo(110), along the normal, as an ion from a plasma would", "aimed_at": "a point 0.1 Å from the highest Mo atom", "series": "Other records change one of the energy, the projectile, the angle, the aim and the surface.", "method": "Born–Oppenheimer dynamics on r²SCAN forces from plane-wave PAW DFT in VASP, at a cutoff of 400 eV, with the PAW files Mo_sv_GW and Cl_h, the Γ point, Gaussian smearing of 0.2 eV and no dipole correction. Our script moved the atoms by velocity Verlet, with a varying time step. The slab was relaxed in r²SCAN, to forces of 0.03 eV/Å, and starts at rest, with no thermal or zero-point motion. The Cl arrives as a neutral atom with 5 eV far from the surface, and stands for an ion that has been neutralised on its way in. It starts 1.0 Å beyond a bond's length, without spin, which the metal would soon quench, and at the speed that gives the total energy of the spin-polarised atom far away. The atoms at the slab's back are on weak springs, with friction and a mass of at least 16 daltons, so that they take up the shock as a deep solid would. Atoms over 5.4 Å to the side of the first contact have a weaker friction, which takes up what would have spread sideways, unless the projectile has touched them or they're off their sites. Spin-polarised states are tried as atoms come loose, but only for H and for those with two or more unpaired electrons when free, and not always for fast ones, which can be taken out from 1 Å beyond a bond's length. If a trial's state is lower, and the atom or group that gains the moment is loose, that gets the difference back as motion, having been pulled back by too high a state. Otherwise the difference is lost. Whatever comes clear of the slab is taken out of the cell, and its energy is corrected for the rest of its way by calculating it and the slab apart. The run ends 60 fs after the last atom had 1 eV or was on its way out, or at a limit of time or steps. It goes on for up to 510 fs after the hardest collision while a halogen, or a projectile heavier than He, is driven in and most of the energy is potential, since it may then rebound. If a bond has changed, an atom other than H is over 2 Å from its place, or the slab has gained or lost an atom, it's then relaxed with its back held, which is a sudden quench. In the energy's account and the table of steps, what can't get away counts as it was when taken out.", "surface": "The slab was cut from the bulk crystal, with 5 atomic layers. The lowest 2 are held at the bulk's places. For this impact it was repeated sideways, to 2.17 times the area. The cell is Mo₁₃₀, over 182 Å², and 8.8 Å thick. Here only 26 atoms count as its back, and the rest are free.", "known_errors": "This is one trajectory, and no yield or mean. The first collision changes smoothly with the aim and the energy, but what leaves and what damage stays can change wholly with a shift of a few tenths of an Å, as a real surface's vibrations would bring. The surface is undamaged, where one under a plasma is soon disordered. The electrons stay in their ground state, so an ion's neutralisation energy and any heating of the electrons are left out. The usual cells' sizes and frictions were tested with the learned potential NEP89 and a ZBL repulsion, on 780 impacts of Ar at 25 to 75 eV on 13 surfaces, against cells of about 800 to 1,500 atoms, which for the amorphous ones were wider but no deeper. The projectile's fate was the same in 97%, and the energy that it kept differed by a mean 0.4% of the impact's. Where either cell lost an atom off its top, both lost as many in about 70%. The counts of broken bonds differed by 28% of their mean. This sort of impact hasn't been checked against measurements.", "doubts": ["Some of these results are doubtful; see the notes after them."], "depths": "Depths count down from the host's top, which is the highest atom of its own elements in the slab at rest, outside any loose molecule, and are negative above that. Bonds are judged by distance.", "first_atoms_near_the_line_of_flight_in_r²SCAN": [{"atom": "Mo", "depth_Å": 0.0, "off_the_line_by_Å": 0.1, "bonded_to": "10 Mo", "its_shortest_bond_Å": 2.64, "Bader_charge_e": -0.06}, {"atom": "Mo", "depth_Å": 2.12, "off_the_line_by_Å": 1.47, "bonded_to": "14 Mo", "its_shortest_bond_Å": 2.64, "Bader_charge_e": 0.06}, {"atom": "Mo", "depth_Å": 2.12, "off_the_line_by_Å": 1.67, "bonded_to": "14 Mo", "its_shortest_bond_Å": 2.64, "Bader_charge_e": 0.06}, {"atom": "Mo", "depth_Å": 4.37, "off_the_line_by_Å": 0.1, "bonded_to": "14 Mo", "its_shortest_bond_Å": 2.72, "Bader_charge_e": 0.02}], "outcome_in_r²SCAN": "The Cl is reflected, but lacks 0.22 eV along the normal to get away, and so would fall back and probably bond, which wasn't followed. Nothing else leaves within 157 fs. No bond is left broken or new.", "the_trajectory_in_r²SCAN": {"fs": 157, "steps": 59, "the_projectile's_greatest_depth_Å": -1.66, "its_closest_approaches_Å": {"Mo": 1.68}, "what_came_clear": [{"what": "Cl", "through": "the top", "clear_after_fs": 99, "lacks_along_the_normal_to_get_away_eV": 0.22, "kinetic_energy_sideways_eV": 0.15, "cost_of_the_rest_of_its_way_when_taken_out_eV": 1.36}], "greatest_kinetic_energy_of_one_of_the_slab's_atoms_eV": {"Mo": {"in_the_trajectory": 4.75, "from_a_head-on_collision_of_two_free_atoms": 3.94}}, "where_the_energy_is_at_the_end_eV": {"the_motion_of_all_that_left": 1.28, "the_motion_of_all_that_stayed": 2.81, "potential_energy": 0.87, "taken_up_by_friction": 0.1, "lost_by_the_total's_error": -0.06}, "some_steps": {"columns": ["fs", "the projectile's depth, Å", "its kinetic energy, eV", "its nearest atom, Å", "the slab's kinetic energy, eV", "the potential energy, eV"], "rows": [[1.3, -3.52, 7.0, "Mo 3.52", 0.0, -2.0], [11.2, -2.89, 8.05, "Mo 2.88", 0.01, -3.07], [20.5, -2.26, 8.54, "Mo 2.23", 0.04, -3.6], [31.4, -1.68, 0.72, "Mo 1.68", 0.87, 3.48], [37.1, -1.71, 1.12, "Mo 1.82", 3.75, 0.09], [53.1, -2.32, 2.98, "Mo 2.92", 3.53, -1.47], [69.9, -2.93, 2.14, "Mo 3.83", 1.91, 0.98], [89.8, -3.53, 1.5, "Mo 4.31", 1.79, 1.73], [133.4, null, null, null, 1.81, 1.91]]}}, "the_hardest_collision": {"about": "The step with the greatest force on the projectile, before anything had left. Its potential energy counts from the slab at rest and the projectile far away, and is a single point in each method on r²SCAN's structures. ", "fs": 31.4, "depth_Å": -1.68, "nearest_atom": "Mo", "distance_Å": 1.68, "r²SCAN_force_eV_per_Å": 33.3, "the_projectile's_kinetic_energy_eV": 0.72, "potential_energy_eV": {"r²SCAN": 3.47, "r²SCAN+rVV10": 3.29, "PBEsol": 2.85, "RPBE": 4.01}, "the_methods'_spread": "1.16 eV, which is 23% of the impact's energy"}, "starting_structure": {"about": "36 atoms at and beneath the first contact, relaxed in r²SCAN. All places are in Cartesian Å, with x and y from the aim, and z from the host's top. The line of flight crosses x = y = 0 at z = 0.00.", "cell": [[8.532, -10.725, 0.0], [13.745, 4.022, 0.0], [0.0, 0.0, 22.8]], "atoms": ["Mo -0.09 -0.03 0.00", "Mo 2.28 -1.37 0.00", "Mo 0.38 2.65 0.00", "Mo -0.57 -2.71 0.00", "Mo -2.46 1.31 0.00", "Mo 2.75 1.31 0.00", "Mo -2.94 -1.37 0.00", "Mo 1.80 -4.06 0.00", "Mo -1.99 3.99 0.00", "Mo 5.12 -0.03 0.00", "Mo 3.22 3.99 0.00", "Mo -3.41 -4.06 0.00", "Mo -5.31 -0.03 0.00", "Mo 4.65 -2.72 0.00", "Mo 0.85 5.33 0.00", "Mo 1.33 0.64 -2.12", "Mo -1.52 -0.70 -2.12", "Mo 0.85 -2.04 -2.12", "Mo -1.04 1.98 -2.12", "Mo 3.70 -0.70 -2.12", "Mo 1.80 3.32 -2.12", "Mo -1.99 -3.39 -2.12", "Mo -3.89 0.64 -2.12", "Mo 4.17 1.98 -2.12", "Mo 3.22 -3.39 -2.12", "Mo -0.57 4.66 -2.12", "Mo 0.38 -4.73 -2.12", "Mo -3.41 3.32 -2.12", "Mo -4.36 -2.04 -2.12", "Mo -0.09 -0.03 -4.37", "Mo 2.28 -1.37 -4.37", "Mo 0.38 2.65 -4.37", "Mo -0.57 -2.71 -4.37", "Mo -2.46 1.31 -4.37", "Mo 2.75 1.31 -4.37", "Mo -2.94 -1.37 -4.37"]}, "notes_on_the_results": {"doubts": ["The Cl that was too slow to get away was taken out all the same, so the slab afterwards lacks it."]}, "run_times": ["r²SCAN relaxation in VASP, 2 runs (130 atoms): 4,029 to 4,378 s each on 32 vCPUs (AMD EPYC).", "single points of a free atom or molecule in VASP, in several spin states (r²SCAN) (1 atoms): 28 s on 16 vCPUs (AMD EPYC).", "a leg of a r²SCAN trajectory in VASP, 2 runs (131 atoms): 7,448 to 12,253 s each on 32 vCPUs (AMD EPYC).", "single points in VASP (r²SCAN, r²SCAN+rVV10, PBEsol, RPBE), 2 runs (130 to 131 atoms): 2,256 to 2,795 s each on 32 vCPUs (AMD EPYC, Intel Xeon).", "single points of a free atom or molecule in VASP, in several spin states (r²SCAN, r²SCAN+rVV10, PBEsol, RPBE) (1 atoms): 68 s on 16 vCPUs (AMD EPYC).", "r²SCAN single point in VASP, with Bader's charges by critic2 (130 atoms): 1,314 s on 32 vCPUs (AMD EPYC)."]}